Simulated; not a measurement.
{"property": "how strain changes a point defect's energies", "host": "wurtzite GaN", "formula": "GaN", "defect": "Mn on a site of Ga paired with a vacancy of N", "symbol": "Mn_Ga–v_N", "method": "Plane-wave PAW DFT, in a supercell of 300 sites with one k-point at Γ, Gaussian smearing of 0.01 eV and no symmetry, at 0 K and without vibrations, dispersion or spin–orbit coupling. Each charge starts from its own lowest site, structure and spin, which a search of many sites, rebonded shapes and random moves had found in r²SCAN and HSE06, without strain and with an older build. HSE06 relaxed the atoms to 0.005 eV/Å without strain, and to 0.01 at each strain of the series. DD-r²SCAN and r²SCAN each moved the atoms again, without strain. Each method has its own lattice and elastic constants, and its cutoff's middle is 510 eV in HSE06, 570 eV in DD-r²SCAN and 570 eV in r²SCAN. DD-r²SCAN is a dielectric-dependent global hybrid on r²SCAN, whose 18.4% of exact exchange is the inverse of r²SCAN's optical permittivity. G₀W₀ gives only the slope of the host's gap, on r²SCAN's orbitals and lattice and among 6×6×2 k-points, and warned that its gap or screening isn't converged. Each relaxed cell was searched for lower electronic states, with an open shell's net spin held. A strained one starts from the unstrained structure and magnetic order, so another form may come lower under strain. Dipoles come from the stress less the perfect supercell's, averaged over the defect's own symmetry. Charged formation energies have Kumagai and Oba's correction, with r²SCAN's static permittivity and its slope in the strain. Their dipoles take the band edge's own slope, in place of the program's estimated offset.", "known_error": "Against measurements, and as a share of their mean size, HSE06 missed the volumes of 12 dopants in Si, Ge, GaAs and diamond by 20% on average, the pressure shifts of 16 levels in Si, Ge, GaAs and InP by 19%, and the traceless dipoles of 6 defects in Si and diamond by 26%, with every clear sign right. Most of those levels' shifts are largely the band's own. No other host was checked, and so no oxide or nitride.", "definitions": "Strain and stress are positive in tension. The conventional cell's a lies along x and its b in the plane of x and y, and tensors are listed as xx, yy, zz, yz, xz and xy. The elastic dipole is minus the formation energy's slope in the strain, with the atoms' chemical potentials fixed. The relaxation volume is that energy's slope in the pressure, where 1 Å³ is 6.24 meV/GPa. It's the crystal's change of volume at a fixed number of sites. An atom's listed neighbours are only its nearest, and may leave out bonds that are over about a tenth longer. So these volumes and the series leave out the new site that a vacancy's atom may take elsewhere, which its formation volume and enthalpy would include. A charged defect's values depend on where its electrons go, and have the Fermi level tied to the valence band's top unless they name the conduction band. Where a strain splits either edge, dipoles and slopes take its mean, while the series takes the highest valence state and the lowest conduction one. Under biaxial strain the crystal is a film on the named plane with a free face, and under uniaxial stress a bar along the named direction with free sides, both by linear elasticity. Planes or directions that are alike in HSE06 are listed apart where another method tells them apart. They may be alike only by chance. Otherwise that method's state has less symmetry, or a slight distortion was averaged away in HSE06, and then which of them is singled out is arbitrary. Slopes are for the printed orientation under each equivalent plane or direction. The series takes at each sign the one that lowers the energy most, as if the defect could turn. Each charge is oriented and turned by itself, so the difference of two charges' printed slopes needn't be a level's. The values hold only for the printed form and its copies under the host's symmetry. Any form on an unlike site or along an unlike bond (basal instead of along c, or the reverse) wasn't strained, though it can lie close in energy and have slopes of the other sign.", "notes": ["By the search it can also take the charge +2 and +3, at which it wasn't strained.", "At a biaxial strain of -1% in HSE06, the charge -1 may have changed its form, as an atom moved 0.17 Å and its energy is 38 meV lower than the stresses account for."], "host_crystal": {"space_group": "P6_3mc", "a_b_c_Å": {"HSE06": [3.185, 3.185, 5.178], "DD-r²SCAN": [3.171, 3.171, 5.157], "r²SCAN": [3.184, 3.184, 5.184]}, "volume_per_atom_Å3": {"HSE06": 11.37, "DD-r²SCAN": 11.23, "r²SCAN": 11.38}, "bulk_modulus_GPa": {"HSE06": 199, "DD-r²SCAN": 209, "r²SCAN": 196}, "elastic_constants_in_HSE06_GPa": {"C11": 368, "C12": 134, "C13": 96, "C33": 402, "C44": 101, "C66": 117}, "band_gap_eV": {"HSE06": 3.22, "DD-r²SCAN": 3.81, "r²SCAN": 2.37}, "gap_under_pressure_meV_per_GPa": {"HSE06": 38.6, "DD-r²SCAN": 37.6, "r²SCAN": 35.7, "G₀W₀": 46.2}, "dipole_to_add_per_unit_charge_for_the_conduction_band_in_HSE06_eV": [5.9, 5.9, 11.2, 0.0, 0.0, 0.0]}, "states": [{"charge": 1, "net_spin_μB": 4, "structure_in_HSE06": {"point_group_within_0.04_Å": "m", "in_words": "One Mn has 3 N at 1.92 to 1.93 Å, and lies on a site of Ga, which in the perfect crystal has 4 neighbours at a mean 1.95 Å. A site of N, which in the perfect crystal has 4 neighbours at a mean 1.95 Å, is empty, with 3 Ga at 1.93 to 1.94 Å and 1 Mn at 2.02 Å from its middle. The largest moments, in μB, are 3.72 on Mn.", "nearest_atoms_Å": ["Mn 0.00 -0.96 0.30", "N 0.00 -0.90 2.22", "N 1.65 -1.79 -0.26", "N -1.65 -1.79 -0.26", "Ga 1.58 1.89 0.32", "Ga -1.58 1.89 0.32", "Ga 0.00 1.00 -2.23"]}, "Bader_charges_and_volumes_in_HSE06": "Mn +1.40 e and 11.5 Å³; the perfect host's Ga +1.69 e and 9.1 Å³; the perfect host's N -1.69 e and 13.7 Å³", "elastic_dipole_eV": {"HSE06": [3.0, 1.9, -7.7, -2.5, 0.0, 0.0], "DD-r²SCAN": [3.1, 2.1, -8.0, -2.5, 0.0, 0.0], "r²SCAN": [2.7, 1.5, -8.0, -2.4, 0.0, 0.0]}, "relaxation_volume_Å3": {"HSE06": -0.8, "DD-r²SCAN": -0.7, "r²SCAN": -1.1}, "relaxation_volume_with_the_Fermi_level_at_the_conduction_band_Å3": {"HSE06": 5.4, "DD-r²SCAN": 5.3, "r²SCAN": 4.7}, "slopes_of_the_formation_energy": {"meV_per_%_of_biaxial_strain": {"(0 0 1)": {"HSE06": -86, "DD-r²SCAN": -91, "r²SCAN": -79}}, "meV_per_%_of_strain_under_uniaxial_stress": {"[1 0 0]": {"HSE06": -37, "DD-r²SCAN": -38, "r²SCAN": -35}, "[1 1 0], [0 1 0]": {"HSE06": -26, "DD-r²SCAN": -27, "r²SCAN": -23}}}}, {"charge": 0, "net_spin_μB": 5, "structure_in_HSE06": {"point_group_within_0.04_Å": "m", "in_words": "One Mn has 3 N at 2.06 Å, and lies on a site of Ga, which in the perfect crystal has 4 neighbours at a mean 1.95 Å. A site of N, which in the perfect crystal has 4 neighbours at a mean 1.95 Å, is empty, with 1 Mn at 1.81 Å and 3 Ga at 1.92 to 1.95 Å from its middle. The largest moments, in μB, are 4.42 on Mn.", "nearest_atoms_Å": ["Mn 0.00 -0.85 0.29", "Ga 1.57 1.76 0.34", "Ga -1.57 1.77 0.34", "Ga 0.00 0.86 -2.25", "N 1.65 -1.92 -0.32", "N -1.65 -1.92 -0.32", "N 0.00 -0.97 2.35"]}, "Bader_charges_and_volumes_in_HSE06": "Mn +1.18 e and 12.5 Å³", "elastic_dipole_eV": {"HSE06": [-0.3, -0.3, 0.0, 0.2, 0.0, 0.0], "DD-r²SCAN": [-0.4, -0.4, -0.1, 0.2, 0.0, 0.0], "r²SCAN": [-1.6, -2.2, -1.0, 0.6, 0.0, 0.0]}, "relaxation_volume_Å3": {"HSE06": -0.2, "DD-r²SCAN": -0.2, "r²SCAN": -1.3}, "slopes_of_the_formation_energy": {"meV_per_%_of_biaxial_strain": {"(0 0 1)": {"HSE06": 6, "DD-r²SCAN": 7, "r²SCAN": 33}}, "meV_per_%_of_strain_under_uniaxial_stress": {"[1 0 0]": {"HSE06": 2, "DD-r²SCAN": 2, "r²SCAN": 7}, "[1 1 0], [0 1 0]": {"HSE06": 2, "DD-r²SCAN": 2, "r²SCAN": 13}}}}, {"charge": -1, "net_spin_μB": 4, "structure_in_HSE06": {"point_group_within_0.04_Å": "1", "in_words": "One Mn has 3 N at 2.10 to 2.14 Å and 3 Ga at 2.76 to 2.83 Å, and lies 0.35 Å from a site of Ga, which in the perfect crystal has 4 neighbours at a mean 1.95 Å. A site of N, which in the perfect crystal has 4 neighbours at a mean 1.95 Å, is empty, with 1 Mn at 1.60 Å and 3 Ga at 1.84 to 1.87 Å from its middle. The largest moments, in μB, are 4.13 on Mn and -0.16 on Ga.", "nearest_atoms_Å": ["Mn -0.66 0.36 0.27", "Ga 2.15 0.56 0.28", "Ga 0.68 -0.27 -2.13", "Ga 0.56 -2.10 0.42", "N -2.53 -0.41 -0.29", "N -0.91 0.53 2.35", "N -0.91 2.42 -0.29"]}, "Bader_charges_and_volumes_in_HSE06": "Mn +1.06 e and 12.2 Å³", "elastic_dipole_eV": {"HSE06": [-4.8, -1.1, 0.9, -3.9, -0.4, 3.3], "DD-r²SCAN": [-5.0, -1.1, 1.0, -4.1, -0.4, 3.3], "r²SCAN": [-7.1, -3.3, 0.0, -3.9, 0.4, 3.3]}, "relaxation_volume_Å3": {"HSE06": -1.3, "DD-r²SCAN": -1.3, "r²SCAN": -2.8}, "relaxation_volume_with_the_Fermi_level_at_the_conduction_band_Å3": {"HSE06": -7.5, "DD-r²SCAN": -7.3, "r²SCAN": -8.5}, "slopes_of_the_formation_energy": {"meV_per_%_of_biaxial_strain": {"(0 0 1)": {"HSE06": 63, "DD-r²SCAN": 65, "r²SCAN": 104}}, "meV_per_%_of_strain_under_uniaxial_stress": {"[1 0 0], [0 1 0]": {"HSE06": 46, "DD-r²SCAN": 47, "r²SCAN": 60}, "[1 1 0]": {"HSE06": -28, "DD-r²SCAN": -28, "r²SCAN": -16}}}}], "levels": [{"transition": "(+1/0)", "above_the_valence_band_eV": {"HSE06": 0.85, "DD-r²SCAN": 1.01, "r²SCAN": 0.61}, "growth_of_its_distance_from_the_valence_band_meV_per_GPa": {"HSE06": 4, "DD-r²SCAN": 3, "r²SCAN": -2}, "growth_of_its_distance_from_the_conduction_band_meV_per_GPa": {"HSE06": 35, "DD-r²SCAN": 34, "r²SCAN": 37}}, {"transition": "(0/-1)", "above_the_valence_band_eV": {"HSE06": 3.1, "DD-r²SCAN": 3.3, "r²SCAN": 2.32}, "growth_of_its_distance_from_the_valence_band_meV_per_GPa": {"HSE06": -7, "DD-r²SCAN": -7, "r²SCAN": -9}, "growth_of_its_distance_from_the_conduction_band_meV_per_GPa": {"HSE06": 46, "DD-r²SCAN": 44, "r²SCAN": 45}}], "agreement_of_the_methods": "Each of the defect's volumes and slopes has 3 methods. Of the 16 that aren't close to zero, they agree on every sign, and their range is a median 26% of the largest size. They agree on the order of the charges' volumes.", "series_in_HSE06": {"hydrostatic_pressure": {"volume_change_%": [-1.5, 0.0, 1.5], "pressure_GPa": [3.09, 0.0, -2.88], "band_gap_eV": [3.341, 3.225, 3.11], "charge_+1": {"change_in_formation_energy_meV": [-22, 0, 7], "the_same_at_the_conduction_band_meV": [94, 0, -108], "mean_distance_from_Mn_to_its_3_nearest_N_Å": [1.916, 1.923, 1.93], "mean_distance_from_an_empty_site_of_N_to_its_neighbours_Å": [1.928, 1.954, 1.98]}, "charge_0": {"change_in_formation_energy_meV": [-11, 0, -5], "mean_distance_from_Mn_to_its_3_nearest_N_Å": [2.047, 2.057, 2.067], "mean_distance_from_an_empty_site_of_N_to_its_neighbours_Å": [1.875, 1.901, 1.927]}, "charge_-1": {"change_in_formation_energy_meV": [-34, 0, 16], "mean_distance_from_Mn_to_its_3_nearest_N_Å": [2.101, 2.115, 2.127], "mean_distance_from_an_empty_site_of_N_to_its_neighbours_Å": [1.775, 1.796, 1.817]}, "(+1/0)_above_the_valence_band_eV": [0.857, 0.846, 0.835], "(0/-1)_above_the_valence_band_eV": [3.082, 3.104, 3.125], "notes": ["At +1.5%, (0/-1) lies in the conduction band, so the charge -1 isn't stable in the gap there, though the supercell holds it."]}, "biaxial_strain_on_(0 0 1)": {"strain_%": [-2.0, -1.0, 0.0, 1.0, 2.0], "stress_GPa": [-9.77, -4.71, 0.0, 4.37, 8.4], "volume_change_per_unit_strain": 1.52, "band_gap_eV": [3.321, 3.282, 3.225, 3.094, 2.944], "rise_of_the_valence_top_beyond_its_mean_slope_meV": [15, 4, 0, 62, 137], "charge_+1": {"change_in_formation_energy_meV": [125, 75, 0, -40, -96], "the_same_at_the_conduction_band_meV": [221, 132, 0, -171, -377], "mean_distance_from_Mn_to_its_3_nearest_N_Å": [1.91, 1.917, 1.923, 1.929, 1.936], "mean_distance_from_an_empty_site_of_N_to_its_neighbours_Å": [1.906, 1.929, 1.954, 1.98, 2.005]}, "charge_0": {"change_in_formation_energy_meV": [-74, -22, 0, -9, -48], "mean_distance_from_Mn_to_its_3_nearest_N_Å": [2.036, 2.047, 2.057, 2.066, 2.075], "mean_distance_from_an_empty_site_of_N_to_its_neighbours_Å": [1.855, 1.876, 1.901, 1.927, 1.954]}, "charge_-1": {"change_in_formation_energy_meV": [-356, -160, 0, -22, -97], "mean_distance_from_Mn_to_its_3_nearest_N_Å": [2.087, 2.101, 2.115, 2.127, 2.139], "mean_distance_from_an_empty_site_of_N_to_its_neighbours_Å": [1.758, 1.777, 1.796, 1.816, 1.837]}, "(+1/0)_above_the_valence_band_eV": [0.648, 0.75, 0.846, 0.878, 0.894], "(0/-1)_above_the_valence_band_eV": [2.822, 2.966, 3.104, 3.091, 3.055], "notes": ["At +2%, (0/-1) lies in the conduction band, so the charge -1 isn't stable in the gap there, though the supercell holds it."]}, "uniaxial_stress_along_[1 0 0]_unless_another_is_named": {"strain_%": [-1.0, 0.0, 1.0], "stress_GPa": [-3.15, 0.0, 3.02], "volume_change_per_unit_strain": 0.52, "band_gap_eV": [3.206, 3.225, 3.166], "rise_of_the_valence_top_beyond_its_mean_slope_meV": [39, 0, 36], "charge_+1": {"direction": ["[1 1 0]", null, "[1 0 0]"], "change_in_formation_energy_meV": [60, 0, -7], "the_same_at_the_conduction_band_meV": [41, 0, -66], "mean_distance_from_Mn_to_its_3_nearest_N_Å": [1.922, 1.923, 1.927], "mean_distance_from_an_empty_site_of_N_to_its_neighbours_Å": [1.946, 1.954, 1.964]}, "charge_0": {"change_in_formation_energy_meV": [-8, 0, -3], "mean_distance_from_Mn_to_its_3_nearest_N_Å": [2.052, 2.057, 2.063], "mean_distance_from_an_empty_site_of_N_to_its_neighbours_Å": [1.892, 1.901, 1.91]}, "charge_-1": {"direction": ["[1 0 0]", null, "[1 1 0]"], "change_in_formation_energy_meV": [-89, 0, -77], "mean_distance_from_Mn_to_its_3_nearest_N_Å": [2.11, 2.115, 2.121], "mean_distance_from_an_empty_site_of_N_to_its_neighbours_Å": [1.789, 1.796, 1.802]}, "(+1/0)_above_the_valence_band_eV": [0.778, 0.846, 0.85], "(0/-1)_above_the_valence_band_eV": [3.024, 3.104, 3.031]}}, "run_times": ["HSE06 relaxation and search for lower states of the perfect supercell, in the DFT code (300 atoms): 44 s on one H100.", "HSE06 relaxation and search for lower states, in the DFT code, 4 runs (299 atoms): 50 to 84 s each on one H100.", "HSE06 relaxations and searches for lower states under strain of the perfect supercell, in the DFT code, 4 runs (300 atoms): 83 to 145 s each on one H200.", "HSE06 relaxations and searches for lower states under strain, in the DFT code, 3 runs (299 atoms): 322 to 397 s each on one H100.", "DD-r²SCAN relaxation and search for lower states of the perfect supercell, in the DFT code (300 atoms): 58 s on one H200.", "DD-r²SCAN relaxation and search for lower states, in the DFT code, 3 runs (299 atoms): 80 to 84 s each on one H100.", "r²SCAN relaxation and search for lower states of the perfect supercell, in the DFT code (300 atoms): 103 s on 32 vCPUs (AMD EPYC).", "r²SCAN relaxation and search for lower states, in the DFT code, 3 runs (299 atoms): 309 to 337 s each on 32 vCPUs (AMD EPYC 9755, Intel Xeon)."]}